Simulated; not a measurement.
{"film": "amorphous InGaZnO₄ (cooled at 270 K/ps)", "defect": "one F in place of an O", "series": "F atoms in place of O in amorphous InGaZnO₄ (cooled at 270 K/ps), from site to site", "method": "Plane-wave PAW DFT in our DFT code, at the one k-point (¼, ¼, ¼) and at the film's own fixed lattice. r²SCAN found the structures, with the middle of a smooth cutoff at 330 eV in the searches and then at 540 eV. HSE06, DD-PBE0 and HISS are single points at those structures, at 510 eV. DD-PBE0 has 1/ε∞ = 0.279 of exact exchange, by the film's calculated ε∞, and HISS is a double range-separated hybrid. An even number of electrons was relaxed without spin, and then tested for a lower magnetic state in r²SCAN, but not in the hybrids. \"HSE06, relaxed\" is no single point, but has each structure converged again in HSE06. At each charge DFT relaxed starting structures about the site. Where a first round of those gave a form of the wanted sort, with an even number of electrons, a learned potential proposed more. The lowest form of that sort was taken, which needn't be the lowest in the cell. Where hops were searched, it then settled, step by step, into any lower minimum that it reaches with its charge kept, either over less than 0.2 eV or, if that minimum is no hop away, by a way no higher than its lowest hop. The film wasn't annealed about it. At +1 it's the ion F⁻ at the chosen O's site, or within 2.5 Å of it. At −1, r²SCAN searched for a form that traps two further electrons on metals, of which one lies within 4.2 Å of that site or of the ion. Where there is none, or the level (+1/−1) lies over the conduction edge, it's a shallow donor as far as this search shows, and any such trap is at most metastable. Its starts had the ion at or beside its site, so that form and level are for an ion that has had no time to diffuse away. Parting into a neutral vacancy and a distant ion is often lower, and is estimated apart, where both were calculated. That adds the vacancy's formation energy to that of the added ion that is its cell's lowest in r²SCAN, with no interaction or barrier. Charge 0 wasn't searched, since all three traps of one electron that we tested gave it to the band in a larger cell. A hop moves the defect by over 1.5 Å, or changes which anions are bonded to each other. It keeps its charge all the way, and in r²SCAN has a barrier back of at least 0.15 eV. Ways on which the charge leaves for a band weren't aimed at, and don't count. A move of under 2.5 Å counts only if the ion both loses a metal and gains one. Changing places with an O was hardly searched. A hop may only cross the void that it's in, and leaving that can take several times as much, so the lowest doesn't show how mobile it is. Its hops were aimed at places between the film's atoms. Most leave its own site vacant, though an O may move in. Those by way of a second vacancy, which may be far lower, weren't searched. A hop's barrier is r²SCAN's highest saddle over the start, with no zero-point energy or correction for images. Where it has several, those within 0.1 eV of that one were tested too, and some lower ones, as where its prefactor is large. Its rate adds the waiting time over any of them that lengthens the wait by a quarter or more in some method. An untested one may still be the slowest. A rate is along that one way, and counts no time in any minimum but the start. A hop's end may fall further. A single hop may be undone, so these aren't the activation energies of diffusion. Climbing-image nudged elastic bands (NEBs) ran towards the likeliest neighbouring minima. A saddle was sought at each hump, and any that converged was relaxed down both sides, until saddles, or NEBs with no hump, joined the two ends, or a few rounds had run. The lowest hops found are given, with each sort of end in turn. Rates are from harmonic transition-state theory with quantum modes and no thermal expansion, times Skodje and Truhlar's tunnelling factor for a parabolic barrier. A prefactor is one saddle's rate divided by exp(−barrier/kT), so it includes the zero-point energy, which the barrier leaves out. Every method's rate has r²SCAN's prefactor, in which any other mode within 15 cm⁻¹ of zero counts as 15. The modes are the whole cell's, at the lower cutoff. Structures and charges are r²SCAN's. A way that was still unjoined after a few rounds of NEBs was dropped, unless those put it under every joined hop, in which case more were run. In, Ga and Zn count as bonded to O, F or N within 2.65, 2.35 and 2.5 Å, and to Cl within 0.35 more. Two anions are bonded within 2.1 Å, or 2.3 with Cl. A metal's count of O leaves out an added O₂. Its bond to O is broken or made if it passes that length by 0.15 Å on both sides.", "film's_making": "The film is modelled by 8 cubic, periodic and stoichiometric cells of 168 atoms, with no surface and no hydrogen of their own. A learned potential cooled each from a melt, at 270 K/ps from 1,900 to 700 K, at no pressure. r²SCAN relaxed the cells to zero pressure, though a cube keeps a shear stress of about 1 GPa, and aged them: it put a vacancy (neutral, and +2) or a proton at each O, or a hydride beside each metal atom, relaxed, undid that and relaxed again, and kept any form that was over 0.04 eV lower with no O–O or metal–metal bond. A wider search can still find lower ones. A sputtered or ALD film isn't made so, and its structure may differ.", "known_errors": "At 14 sites of seven such defects in two compositions, r²SCAN's search was repeated with about twice the starts and paths. Two, of F and Cl in an O's place, found lower starts and hadn't ended. Of the others' 14 lowest barriers, eight stayed within 0.05 eV, and six fell, by 3 to 23%, so a lower hop is often missed. Converged again in cells four times as large, in r²SCAN at the lower cutoff, 13 barriers moved by 0.06 eV (root mean square; 4% of their mean), and one of them by about 20%. Another, which moves 26 atoms, didn't converge there. At the same structures, 94 r²SCAN barriers, none of them O₂'s, differed in VASP by 0.05 eV (root mean square; 4% of their mean), and the oxide ion's by 9%. Against the RPA at the same structures, 131 barriers of F, Cl, N₂ and the oxide ion differed by 8% in r²SCAN, 4% in HSE06, 5% in DD-PBE0 and 14% in HISS (root mean squares, over their mean of 1.3 eV). These defects' prefactors weren't tested, and nor was the harmonic approximation.", "lab_check": "We know of no measured barrier or rate that is surely this defect's, so these values are unchecked.", "cell": {"atoms": "In24 Ga24 Zn24 O96", "side_Å": 12.9, "film's_density_g/cm³": 5.75}, "site": "cell 7, site 145 (In2GaZn), an O that was chosen at random, apart from its cell's others", "charges": [{"charge": "+1", "start": {"it_is": "a fluoride ion", "its_anions": [{"atom": "F", "its_metals_(and_how_many_O_each_has)": "Zn at 2.00 Å (4 O), In at 2.03 Å (4 O)", "Bader_charge_e": -0.78}]}, "search": "18 relaxations at neighbouring places, 11 NEBs and 13 saddles, some of which may be the same", "hops": [{"hop": "F moves to another place", "its_move_Å": 3.44, "its_metals": {"kept": "none", "lost": "InZn", "gained": "In2Zn"}, "from_its_site_at_the_start_and_the_end_Å": [0.7, 2.9], "an_O_ends_within_1_Å_of_where_it_was": false, "saddles_on_the_way": 1, "film's_change": {"furthest_move": "F by 3.44 Å", "move_over_0.5_Å": "1 F and 1 O", "bonds_broken": "1 In–O", "bonds_made": "1 Ga–O"}, "saddle": {"its_unstable_mode_moves_most": "F", "its_anions": [{"atom": "F", "its_metals_(and_how_many_O_each_has)": "Zn at 2.07 Å (3 O), In at 2.28 Å (4 O)", "Bader_charge_e": -0.81}], "atoms_within_3.5_Å_of_the_moving_F_xyz": "F 0.00 0.00 0.00; Zn -0.93 -1.04 1.53; In -0.96 -0.09 -2.07; O -1.95 1.46 -0.97; O 0.24 -1.83 -1.98; In -0.57 2.91 -0.37; O 0.63 -1.41 2.56; O -2.39 0.12 1.83; O 2.11 0.13 -2.43; O -1.63 -2.74 0.74; Ga -3.15 0.95 0.32; Ga 2.22 -1.75 -1.88; In -0.19 -3.39 -0.59; O 2.95 -1.82 -0.20", "imaginary_wavenumber_cm⁻¹": 51}, "end": {"it_is": "a fluoride ion", "its_anions": [{"atom": "F", "its_metals_(and_how_many_O_each_has)": "In at 2.19 Å (4 O), Zn at 2.22 Å (4 O), In at 2.33 Å (4 O)", "Bader_charge_e": -0.79}]}, "end_over_the_start_eV": {"r²SCAN": 1.16, "HSE06": 1.25, "DD-PBE0": 1.27, "HISS": 1.39, "HSE06, relaxed": 1.25}, "barrier_eV": {"r²SCAN": 1.46, "HSE06": 1.56, "DD-PBE0": 1.61, "HISS": 1.77, "HSE06, relaxed": 1.55}, "barrier's_range_across_methods": {"eV": 0.31, "percent_of_their_mean": 20}, "zero-point_change_eV": -0.05, "rates": {"100 °C": {"prefactor_THz": 29.0, "log10_of_the_rate_per_second": {"r²SCAN": -6.3, "HSE06": -7.6, "DD-PBE0": -8.2, "HISS": -10.5, "HSE06, relaxed": -7.5}, "range_in_decades": 4.2}, "250 °C": {"prefactor_THz": 25.0, "log10_of_the_rate_per_second": {"r²SCAN": -0.7, "HSE06": -1.6, "DD-PBE0": -2.1, "HISS": -3.7, "HSE06, relaxed": -1.5}, "range_in_decades": 3.0}, "400 °C": {"prefactor_THz": 23.0, "log10_of_the_rate_per_second": {"r²SCAN": 2.4, "HSE06": 1.7, "DD-PBE0": 1.3, "HISS": 0.1, "HSE06, relaxed": 1.8}, "range_in_decades": 2.3}}}], "barriers_of_the_other_hops_that_were_found,_in_r²SCAN_at_the_lower_cutoff_eV": [2.1, 2.19, 2.63, 2.94, 3.01, 3.22]}], "note_on_the_runs": "A run of rough relaxations has up to four, with the time of all and the steps of the longest.", "run_times": ["rough r²SCAN relaxations of a search, in our DFT code, 5 runs (168 atoms): 427 to 1,023 s each on 4 vCPUs (AMD EPYC, Intel Xeon).", "rough r²SCAN bands, with their saddles and descents, in our DFT code, 11 runs (168 atoms): 477 to 3,590 s each on 4 vCPUs (AMD EPYC, Intel Xeon).", "r²SCAN saddle search and single point, in our DFT code (168 atoms): 550 s on 8 vCPUs (Intel Xeon).", "single points in HSE06, DD-PBE0, HISS, with the search for lower states, in our DFT code, 2 runs (168 atoms): 42 to 50 s each on one H100.", "HSE06 saddle search and single point, in our DFT code (168 atoms): 34 s on one H100.", "r²SCAN relaxation and single point, in our DFT code (168 atoms): 272 s on 8 vCPUs (AMD EPYC).", "HSE06 relaxation and single point, in our DFT code (168 atoms): 24 s on one H100.", "the whole cell's rough r²SCAN force constants, by finite differences, in our DFT code, 2 runs (168 atoms): 211 to 237 s each on one H100."]}